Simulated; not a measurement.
{"formula": "SrSb2S4", "space_group": "P2_1/c", "property": "Bader charges", "method": {"name": "r²SCAN+rVV10, with Bader's analysis of the density", "program": "our DFT code", "known_error": "In our tests on over 100 crystals, our DFT code's and VASP's mean charges of an element differed by 0.01 e in the median, and by about 0.3 e at most, in perchlorates, where our DFT code's match a calculation with all the electrons."}, "notes": ["Sites are numbered by element in the order of the structure's list, and are given only where an element's atoms differ by 0.05 e or more.", "A Bader charge is not an oxidation state: in a salt it's usually smaller, and in an alloy it also counts how the atoms share the space.", "Our own script averages the atoms' charges, and gives any maximum of the density on a bond between two like atoms of a non-metal or metalloid to those atoms.", "The values leave out spin–orbit coupling.", "The remaining notes are on the crystal's structure and ground state.", "The gap in r²SCAN+rVV10 is typically 20 to 30% too narrow, by our tests."], "structure": {"cell": {"a": 8.779, "b": 8.041, "c": 20.27, "beta": 100.05}, "sites": [["Sr", "4e", 0.0096, 0.0387, 0.2944], ["Sr", "4e", 0.4872, 0.5456, 0.1964], ["Sb", "4e", 0.0743, 0.7054, 0.967], ["Sb", "4e", 0.1988, 0.5294, 0.6245], ["Sb", "4e", 0.3559, 0.1496, 0.5023], ["Sb", "4e", 0.349, -0.0019, 0.8843], ["S", "4e", 0.0022, 0.1617, 0.1556], ["S", "4e", 0.1298, 0.5019, 0.0762], ["S", "4e", 0.1581, 0.1438, 0.9719], ["S", "4e", 0.2434, 0.6842, 0.7309], ["S", "4e", 0.2715, 0.5438, 0.9069], ["S", "4e", 0.2675, 0.157, 0.7823], ["S", "4e", 0.4226, 0.16, 0.1567], ["S", "4e", 0.4585, 0.713, 0.5661]], "relaxed_in": "r²SCAN+rVV10", "starting_structure": "a guess, made by putting other elements into another crystal's structure, and relaxing or resizing it with learned potentials"}, "values": {"mean_charges_e": {"Sr": 1.58, "Sb": 1.26, "S": -1.02}, "charges_of_unlike_sites_e": {"Sb1": 1.31, "Sb2": 1.25, "Sb3": 1.22, "Sb4": 1.26, "S1": -1.01, "S2": -0.99, "S3": -0.92, "S4": -1.18, "S5": -1.01, "S6": -1.14, "S7": -0.99, "S8": -0.97}, "mean_basin_volumes_Å3": {"Sr": 19.4, "Sb": 21.8, "S": 28.3}}, "ground_state": {"method": "r²SCAN+rVV10", "program": "our DFT code", "energy_above_hull_meV_per_atom": 0, "magnetic_order": "none"}, "run_times": {"this_property": ["Our DFT code, r²SCAN+rVV10 single point with Bader charges (56 atoms, 32 k-points): 64 s on 16 vCPUs (Intel Xeon)."]}}